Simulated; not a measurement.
{"material": "R-3m Bi₃Se₄(0001) on I-42d AgGaTe₂(101)", "family": "metals on semiconductors and insulators", "design": {"substrate": "AgGaTe2", "film": "Bi3Se4", "fit": 1}, "method": "One abrupt interface between two stoichiometric slabs in vacuum, at 0 K, with the film strained to the substrate. Indices are on the axes of each space group's standard setting. Each crystal was relaxed beforehand in r²SCAN+rVV10 in VASP. The learned potential PET-MAD ranked its faces and endings, and with D3 chose the arrangement, and but for magnetic metals and some other magnets set the film's thinning and inner displacements and each slab's far face, which DFT holds as they are. r²SCAN+rVV10 in our DFT code (PAW, 480 eV, dipole correction) relaxed up to 6 Å on each side of the interface, and the same atoms of each slab alone, for up to three pairs of endings. The values are those of the pair with the highest work of separation less the cost of its two cuts, which is the potential's less what the bare slabs gain in DFT. Band edges are those of the unstrained bulk crystals in HSE06, plus any spin–orbit shift from r²SCAN in VASP, lined up by the atoms' potentials in each slab's middle, and followed to the interface along any field there.", "check_against_measurements": {"summary": "The barriers were compared with published measurements on 249 pairs, whatever face was measured and with a pair's two barriers related by its measured gap, and were 0.45 eV off for electrons and 0.53 for holes (root mean square), with the largest misses on wide gaps. Their differences between two substrates under one metal beat predicting none, though for electrons only narrowly without the gaps of over 5 eV, but those between two metals on one substrate didn't: they were 0.44 eV off against 0.38, though 70% of those measured at 0.2 eV or more had the right sign. The works were compared with those of 62 pairs, mostly from liquid drops on ceramics or glass and then raised by 28% (the median by which the solid metals' calculated surface energies exceed their liquids' measured surface tensions), and were 0.76 J/m² too high on average, most of all on nitrides, SiC and diamond, and their differences were worse than predicting none (1.04 against 0.54 J/m²). The dipole is unchecked. Where two metals' barriers were calculated to differ by 0.65 eV or more, the measured difference was typically a third of that, so a ranking of metals is the calculation's, and may not hold in real contacts. The 25 electron barriers that were calculated at 0.6 eV or less, with 1.5 eV or more for holes, were 0.5 eV too low on average. About a fifth of the library was added after this comparison: most of its magnets, ordered alloys and semimetals, every crystal of over 24 atoms, and those with Pr, Nd or a noble gas. Eleven electron barriers with those metals, seven of them Cr's, were then 0.77 eV off, or 0.43 without Cr on BN, which was 2.2 eV too low. Three more were stopped unfinished.", "properties": {"electron barrier": {"bar": "missed, with an error in a change of substrate of 0.63 eV, against a bar of 0.40 and 1.31 for predicting no change", "least_change_taken_as_resolved": "0.65 eV"}, "hole barrier": {"bar": "missed, with an error in a change of substrate of 0.80 eV, against a bar of 0.40 and 1.71 for predicting no change", "least_change_taken_as_resolved": "0.8 eV"}}, "failed": {"a barrier's change between two metals on one substrate": "an error of 0.44 eV, against a bar of 0.40 and 0.38 for predicting no change", "work of separation": "an error in a change of 1.04 J/m², against a bar of 0.45 and 0.54 for predicting no change"}}, "known_limit": "Against measurements of liquid metals on crystals with a gap, this method's works of separation did worse than predicting no change. They are those of ideal, clean faces, and can be many times the measured ones, above all on diamond, SiC and nitrides. Our DFT code often warns that a k-mesh, which is shifted off Γ, lacks the crystal's symmetry. For 107 bulk crystals with that warning, the HSE06 gaps were within 0.1 eV of VASP's. Its effect on the slabs is untested.", "warnings": ["Nothing tests whether the two crystals would react, or whether this interface could be grown. Other faces, endings or oxygen contents can give very different values."], "caution": "Some of these results are doubtful; see the notes after them.", "substrate": {"formula": "AgGaTe2", "space_group": "I-42d", "lattice_lengths_A": [6.32, 6.32, 12.068], "face": "(101)", "cells_in_the_ending": 1, "outer_planes_before_relaxing": "Ag, Te at 0.7 Å, Ag at 1.4 Å, Te at 2.2 Å", "hse06_gap_eV": 1.06, "r2scan_rvv10_gap_without_spin_orbit_coupling_eV": 0.77, "spin_orbit_coupling_included": true, "bare_ionisation_energy_eV": 5.11, "bare_electron_affinity_eV": 4.05}, "film": {"formula": "Bi3Se4", "space_group": "R-3m", "lattice_lengths_A": [4.327, 4.327, 37.874], "face": "(0001)", "cells_in_the_ending": 1, "outer_planes_before_relaxing": "Se, Bi at 1.4 Å", "note": "The lattice lengths are the unstrained crystal's, and the bare levels the strained film's.", "bare_work_function_eV": 4.62}, "fit": "8 cells of Bi₃Se₄(0001) on 3 of AgGaTe₂(101), with [10-10] along [11-1], in 129.1 Å² and 152 atoms; the film is strained by +1.2% and −1.6% in the plane and +0.4% along its normal", "values": {"electron_barrier_eV": 0.66, "hole_barrier_eV": 0.39, "work_of_separation_J_per_m2": 0.23, "shortest_distance_across_A": 2.82, "interface_dipole_eV": -0.09}, "standard_errors": {"work_of_separation_J_per_m2": 0.02, "electron_barrier_eV": 0.16, "hole_barrier_eV": 0.16, "interface_dipole_eV": 0.1, "shortest_distance_across_A": 0.38}, "definitions": {"electron_barrier_eV": "The substrate's conduction edge less the Fermi level.", "hole_barrier_eV": "The Fermi level less the substrate's valence edge.", "work_of_separation_J_per_m2": "The energy to part the interface into two relaxed slabs, with the film still strained.", "shortest_distance_across_A": "The shortest distance between an atom of the substrate and one of the film.", "interface_dipole_eV": "How far joining raises the film's levels against the substrate's, from where a common vacuum level puts them.", "standard_errors": "Rough allowances for tied endings, a field in a slab, charge in r²SCAN's bands or a semimetal's gap on the k-mesh. They aren't statistical, and leave out the method's own error."}, "search": ["the learned potential PET-MAD, with D3's dispersion, relaxed 32 placings of 2 pairs of endings, and has a work of separation of 0.21 J/m² for this one", "AgGaTe₂ ends, before relaxing and in one cell of its face, in Ag, Te at 0.7 Å, Ag at 1.4 Å, Te at 2.2 Å", "Bi₃Se₄ ends, before relaxing and in one cell of its face, in Se, Bi at 1.4 Å"], "other_endings": ["in the same DFT with AgGaTe₂ ending in Te, Ga at 0.6 Å, Te at 1.3 Å, Ga at 2.0 Å, which ranks 0.03 J/m² behind: electron barrier 0.35 eV, hole barrier 0.71 eV, dipole +0.12 eV and work of separation 0.19 J/m² (its joined cell's furthest atom, of Ga, moved 0.82 Å)", "another pair of endings ties with the first, in this ranking or in the potential's alone, so its values could have come first"], "bonding": "shortest distance across 2.82 Å (Se–Ag, the film's atom first); contacts within 1.17 times their covalent radii and 0.7 Å of both atoms' shortest: Se–Ag 2.3 per nm² at 2.82–3.01 Å", "structure": {"cell_A": [[-3.16, 6.811, 0.0], [-15.799, -6.811, 0.0], [0.0, 0.0, 48.0]], "symbols": "Te Ga Te Ga Te Ag Te Ag Te Ga Te Ga Te Ag Te Ag Te Ga Te Ga Te Ag Te Ag Te Ga Te Ga Te Ag Te Ag Te Ga Te Ga Te Ag Te Ag Te Ga Te Ga Te Ag Te Ag Te Ga Te Ga Te Ag Te Ag Te Ga Te Ga Te Ag Te Ag Te Ga Te Ga Te Ag Te Ag Te Ga Te Ga Te Ag Te Ag Te Ga Te Ga Te Ag Te Ag Te Ga Te Ga Te Ag Te Ag Se Bi Se Bi Se Bi Se Se Bi Se Bi Se Bi Se Se Bi Se Bi Se Bi Se Se Bi Se Bi Se Bi Se Se Bi Se Bi Se Bi Se Se Bi Se Bi Se Bi Se Se Bi Se Bi Se Bi Se Se Bi Se Bi Se Bi Se", "substrate_atoms": 96, "positions_from_the_learned_potential_A": [[-10.98, 1.26, 7.14], [-9.87, 3.21, 8.35], [-4.73, 5.49, 8.08], [-6.35, 0.6, 9.01], [-7.78, 2.74, 9.77], [-6.18, 4.96, 10.39], [-11.21, 0.06, 11.15], [-9.51, 2.13, 11.86], [-4.74, 4.28, 12.67], [-6.32, -0.52, 13.27], [-7.79, 1.55, 13.97], [-6.32, 3.62, 14.67], [-4.74, -1.17, 15.27], [-9.48, 0.95, 16.07], [-11.17, 3.02, 16.77], [-6.32, -1.72, 17.47], [-7.9, 0.4, 18.27], [-6.32, 2.41, 18.87], [-7.79, 4.48, 19.57], [-3.16, -0.26, 20.27], [-11.06, 1.76, 20.87], [-9.48, 3.88, 21.67], [-4.85, 5.95, 22.37], [-6.32, 1.21, 23.07], [-7.87, 3.36, 23.86], [-6.3, 5.36, 24.49], [-10.9, 0.63, 25.13], [-9.4, 2.69, 25.89], [-4.61, 4.83, 26.44], [-12.93, 0.55, 26.92], [-8.46, 1.95, 28.18], [-6.18, 3.31, 27.97], [-4.66, 1.26, 7.14], [-3.55, 3.21, 8.35], [-14.21, -1.32, 8.08], [-15.83, -6.21, 9.01], [-1.46, 2.74, 9.77], [-15.66, -1.85, 10.39], [-4.89, 0.06, 11.15], [-3.19, 2.13, 11.86], [-14.22, -2.54, 12.67], [-3.16, 6.29, 13.27], [-1.47, 1.55, 13.97], [-15.8, -3.19, 14.67], [-17.38, -1.17, 15.27], [-3.16, 0.95, 16.07], [-4.85, 3.02, 16.77], [-3.16, 5.09, 17.47], [-1.58, 0.4, 18.27], [-15.8, -4.4, 18.87], [-17.27, -2.33, 19.57], [-15.8, -0.26, 20.27], [-4.74, 1.76, 20.87], [-3.16, 3.88, 21.67], [-14.33, -0.86, 22.37], [-15.8, -5.6, 23.07], [-17.32, -3.44, 23.82], [-15.75, -1.47, 24.52], [-4.56, 0.68, 25.12], [-3.06, 2.77, 25.83], [-14.12, -2.03, 26.53], [-6.58, 0.51, 26.9], [-2.22, 2.05, 28.15], [-15.58, -3.6, 28.2], [-14.14, -5.55, 7.14], [-13.03, -3.6, 8.35], [-7.89, -1.32, 8.08], [-12.67, 0.6, 9.01], [-10.94, -4.07, 9.77], [-9.34, -1.85, 10.39], [-17.53, 0.06, 11.15], [-12.67, -4.69, 11.86], [-7.9, -2.54, 12.67], [-12.64, -0.52, 13.27], [-14.11, 1.55, 13.97], [-9.48, -3.19, 14.67], [-11.06, -1.17, 15.27], [-15.8, 0.95, 16.07], [-14.33, -3.79, 16.77], [-12.64, -1.72, 17.47], [-14.22, 0.4, 18.27], [-12.64, 2.41, 18.87], [-10.95, -2.33, 19.57], [-9.48, -0.26, 20.27], [-14.22, -5.05, 20.87], [-12.64, -2.93, 21.67], [-8.01, -0.86, 22.37], [-12.64, 1.21, 23.07], [-11.05, -3.48, 23.88], [-9.45, -1.49, 24.5], [-17.24, 0.64, 25.13], [-12.6, -4.11, 25.9], [-7.81, -2.05, 26.51], [-0.32, 0.59, 26.92], [-11.77, -4.98, 28.21], [-9.61, -3.45, 27.94], [-2.46, 0.54, 40.86], [-15.76, -6.57, 39.46], [-4.61, 5.05, 37.47], [-17.92, -2.07, 35.83], [-15.78, -6.57, 34.19], [-4.59, 4.96, 32.33], [-17.97, -2.05, 30.79], [-6.41, -1.17, 40.86], [-3.91, -1.46, 39.46], [-8.56, 3.35, 37.47], [-6.07, 3.04, 35.83], [-4.05, -1.54, 34.18], [-8.65, 3.31, 32.14], [-5.99, 3.06, 30.82], [-6.01, 3.09, 40.86], [-3.52, 2.8, 39.46], [-5.0, 0.79, 37.47], [-2.52, 0.49, 35.83], [-3.56, 2.68, 34.24], [-5.04, 0.69, 32.21], [-2.53, 0.28, 30.92], [-10.36, -2.87, 40.86], [-7.86, -3.16, 39.46], [-12.51, 1.64, 37.47], [-10.02, 1.34, 35.83], [-7.89, -3.21, 34.15], [-12.63, 1.58, 32.29], [-10.29, 1.28, 30.89], [-9.96, 1.39, 40.86], [-7.47, 1.1, 39.46], [-8.95, -0.91, 37.47], [-6.47, -1.21, 35.83], [-7.52, 1.09, 34.2], [-8.99, -0.93, 32.24], [-6.52, -1.25, 30.74], [-14.31, -4.57, 40.86], [-11.81, -4.86, 39.46], [-16.46, -0.06, 37.47], [-13.97, -0.36, 35.83], [-11.94, -4.91, 34.24], [-16.51, -0.11, 32.15], [-13.99, -0.46, 30.78], [-13.91, -0.31, 40.86], [-11.42, -0.61, 39.46], [-12.9, -2.61, 37.47], [-10.42, -2.92, 35.83], [-11.51, -0.68, 34.2], [-12.98, -2.66, 32.16], [-10.34, -2.88, 30.8], [-17.86, -2.02, 40.86], [-15.37, -2.31, 39.46], [-16.85, -4.31, 37.47], [-14.37, -4.62, 35.83], [-15.46, -2.31, 34.1], [-16.91, -4.35, 32.2], [-14.55, -4.53, 30.68]], "relaxed_positions_A": [[-10.98, 1.26, 7.14], [-9.87, 3.21, 8.35], [-4.73, 5.49, 8.08], [-6.35, 0.6, 9.01], [-7.78, 2.74, 9.77], [-6.18, 4.96, 10.39], [-11.21, 0.06, 11.15], [-9.51, 2.13, 11.86], [-4.74, 4.28, 12.67], [-6.32, -0.52, 13.27], [-7.79, 1.55, 13.97], [-6.32, 3.62, 14.67], [-4.74, -1.17, 15.27], [-9.48, 0.95, 16.07], [-11.17, 3.02, 16.77], [-6.32, -1.72, 17.47], [-7.9, 0.4, 18.27], [-6.32, 2.41, 18.87], [-7.79, 4.48, 19.57], [-3.16, -0.26, 20.27], [-11.06, 1.76, 20.87], [-9.48, 3.88, 21.67], [-4.85, 5.95, 22.37], [-6.32, 1.21, 23.07], [-7.86, 3.37, 23.84], [-6.31, 5.38, 24.49], [-10.9, 0.64, 25.13], [-9.38, 2.69, 25.86], [-4.64, 4.8, 26.45], [-12.9, 0.49, 26.93], [-8.43, 1.95, 28.12], [-6.15, 3.3, 28.05], [-4.66, 1.26, 7.14], [-3.55, 3.21, 8.35], [-14.21, -1.32, 8.08], [-15.83, -6.21, 9.01], [-1.46, 2.74, 9.77], [-15.66, -1.85, 10.39], [-4.89, 0.06, 11.15], [-3.19, 2.13, 11.86], [-14.22, -2.54, 12.67], [-3.16, 6.29, 13.27], [-1.47, 1.55, 13.97], [-15.8, -3.19, 14.67], [-17.38, -1.17, 15.27], [-3.16, 0.95, 16.07], [-4.85, 3.02, 16.77], [-3.16, 5.09, 17.47], [-1.58, 0.4, 18.27], [-15.8, -4.4, 18.87], [-17.27, -2.33, 19.57], [-15.8, -0.26, 20.27], [-4.74, 1.76, 20.87], [-3.16, 3.88, 21.67], [-14.33, -0.86, 22.37], [-15.8, -5.6, 23.07], [-17.31, -3.43, 23.81], [-15.75, -1.45, 24.52], [-4.56, 0.7, 25.12], [-3.04, 2.77, 25.82], [-14.12, -2.07, 26.52], [-6.55, 0.46, 26.92], [-2.18, 2.09, 28.13], [-15.53, -3.63, 28.22], [-14.14, -5.55, 7.14], [-13.03, -3.6, 8.35], [-7.89, -1.32, 8.08], [-12.67, 0.6, 9.01], [-10.94, -4.07, 9.77], [-9.34, -1.85, 10.39], [-17.53, 0.06, 11.15], [-12.67, -4.69, 11.86], [-7.9, -2.54, 12.67], [-12.64, -0.52, 13.27], [-14.11, 1.55, 13.97], [-9.48, -3.19, 14.67], [-11.06, -1.17, 15.27], [-15.8, 0.95, 16.07], [-14.33, -3.79, 16.77], [-12.64, -1.72, 17.47], [-14.22, 0.4, 18.27], [-12.64, 2.41, 18.87], [-10.95, -2.33, 19.57], [-9.48, -0.26, 20.27], [-14.22, -5.05, 20.87], [-12.64, -2.93, 21.67], [-8.01, -0.86, 22.37], [-12.64, 1.21, 23.07], [-11.03, -3.47, 23.86], [-9.45, -1.48, 24.51], [-17.25, 0.64, 25.14], [-12.57, -4.13, 25.88], [-7.81, -2.08, 26.5], [-0.31, 0.53, 26.94], [-11.74, -4.99, 28.17], [-9.57, -3.46, 27.96], [-2.47, 0.57, 40.83], [-15.77, -6.53, 39.43], [-4.61, 5.08, 37.44], [-17.93, -2.03, 35.8], [-15.78, -6.57, 34.19], [-4.61, 4.98, 32.34], [-17.95, -2.06, 30.81], [-6.42, -1.13, 40.83], [-3.92, -1.42, 39.43], [-8.56, 3.38, 37.44], [-6.08, 3.08, 35.8], [-4.02, -1.53, 34.17], [-8.65, 3.33, 32.11], [-5.99, 3.04, 30.85], [-6.02, 3.13, 40.83], [-3.52, 2.83, 39.43], [-5.01, 0.83, 37.44], [-2.53, 0.52, 35.8], [-3.57, 2.7, 34.23], [-5.04, 0.7, 32.2], [-2.53, 0.28, 30.92], [-10.36, -2.83, 40.83], [-7.87, -3.13, 39.43], [-12.51, 1.68, 37.44], [-10.03, 1.37, 35.8], [-7.9, -3.22, 34.16], [-12.61, 1.6, 32.27], [-10.25, 1.25, 30.89], [-9.97, 1.42, 40.83], [-7.47, 1.13, 39.43], [-8.96, -0.88, 37.44], [-6.48, -1.18, 35.8], [-7.51, 1.08, 34.2], [-9.02, -0.93, 32.26], [-6.53, -1.26, 30.78], [-14.31, -4.54, 40.83], [-11.82, -4.83, 39.43], [-16.46, -0.02, 37.44], [-13.98, -0.33, 35.8], [-11.92, -4.9, 34.24], [-16.52, -0.1, 32.14], [-14.0, -0.46, 30.8], [-13.92, -0.28, 40.83], [-11.42, -0.57, 39.43], [-12.91, -2.58, 37.44], [-10.43, -2.88, 35.8], [-11.51, -0.65, 34.19], [-12.98, -2.64, 32.15], [-10.34, -2.89, 30.81], [-17.87, -1.98, 40.83], [-15.37, -2.27, 39.43], [-16.86, -4.28, 37.44], [-14.38, -4.59, 35.8], [-15.45, -2.31, 34.1], [-16.92, -4.33, 32.18], [-14.53, -4.56, 30.71]], "largest_force_eV_per_A": 0.01}, "notes_on_the_results": {"warnings": ["Alone, the slab of AgGaTe₂ has rearranged, moving an atom of Ag by 1.3 Å. Its bare levels are that slab's, and the work is measured against it."]}, "run_times": ["structure search with the learned potential PET-MAD and D3 (152 atoms): 270 s on 16 vCPUs (AMD EPYC).", "r²SCAN+rVV10 potentials and edges of a bulk crystal in our DFT code (8 atoms): 8 s on 16 vCPUs (AMD EPYC).", "HSE06 band edges of a bulk crystal in our DFT code (8 atoms): 13 s on 16 vCPUs (AMD EPYC).", "r²SCAN+rVV10 relaxation of a slab in our DFT code, 5 runs (56 to 152 atoms): 35 to 486 s each on 16 vCPUs (AMD EPYC).", "r²SCAN+rVV10 single point of a slab in our DFT code, 5 runs (56 to 152 atoms): 28 to 483 s each on 16 vCPUs (AMD EPYC, Intel Xeon)."]}